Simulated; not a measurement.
{"property": "the binding of an adsorbed atom to a step, and its effect on the step's energy", "crystal": "NiAl, in the B2 structure", "terrace": "(110)", "step": "the step along [1-11]", "guest": "H", "series": ["Adsorbed atoms at the step along [1-11] on NiAl(110), by the guest", "H adsorbed at steps, by the surface and its step"], "method": "Plane-wave PAW DFT in VASP 6.6.1, in r²SCAN+rVV10, PBEsol and RPBE, with the datasets H, Al and Ni (made for PBE), a cutoff of 400 eV and 0.3 eV of first-order Methfessel–Paxton smearing, from which the energies are extrapolated to none. In rVV10, b is 11.95. PBEsol relaxed the atoms, keeping their symmetry, until no force passed 0.019 eV/Å, with rough real-space projectors and 8 k-points in the whole zone. Each method's energy is a single point on that structure, stretched to the method's own bulk lattice, on 16 k-points in PBEsol and as dense a mesh in the others. The runs have no spin. There is no spin–orbit, zero-point or thermal term. No reconstruction was tried, though some real faces and edges have one. The slab is a (5 4 -1) vicinal face of 92 atoms, about 5 layers thick with its lowest 44 atoms held, whose terraces are 10.5 Å wide. It has one guest in each 9.9 Å along the steps. All sites share that cell and k-mesh, and the single points have a dipole correction.", "definitions": "The guest was relaxed from 7 hollow, bridge and top sites in the terrace's middle, and from 20 at the step: the hollows beside its edge or its foot, which is the lower terrace's first bare row, and the edge's bridges and tops, with the bridges between edge and foot. Of those starts, 3 were stopped after at most 15 steps, while still moving and over 0.5 eV above the lowest at the same place. Starts that ended alike are listed once, and one that slid to a repeat of a terrace's site nearer to a step is left out, though it can lie lower. Up to three sites at each place, within 0.15 eV of its lowest, then had each method's single point. No vibrations were calculated, so some sites may be saddles. Sites under the surface, at kinks or in place of a host's atom weren't tried, and may lie lower. The binding is the lowest energy in the terrace's middle less the lowest at the step, so a positive one means that the guest gathers at steps. The ratio of occupancies is the Boltzmann factor of that alone, for dilute guests in equilibrium. The change in the step's energy is for moving one guest from the terraces to each 9.9 Å of step. Distances are PBEsol's, with the edge and the terrace's plane taken at the unrelaxed sites, and neighbours' coordinates are along the step, across it towards the lower terrace, and up from the terrace. A change in the work function is from the clean slab's, is converged only to about 0.04 eV, and is left out where a run's density hadn't settled enough for that.", "known_errors": "This method missed our check against 30 observations of whether a guest gathers at steps, which asked it to beat always guessing steps. The sign of r²SCAN+rVV10's binding was right in 27 of the 29 that it was run on, and PBEsol's and RPBE's in 28 of 30, exactly as many as by that guess. Every wrong sign was that of a binding within about 0.06 eV of zero, and r²SCAN+rVV10's for Fe in Pt compared unlike magnetic states. The test is weak: only two of the observed guests stay on terraces, several were seen as rows and not as single atoms, and it doesn't test the binding's size. Those counts are for our usual k-mesh. On a denser one, r²SCAN+rVV10's binding of S on Cu(100) goes from just under zero to 0.02 eV, which makes that sign wrong too. The cell's size is the largest numerical error that we found. In PBEsol tests of guests on Cu, Mo and Ru, terraces about 1.5 times as wide moved the binding by 0.01 to 0.12 eV, which is 5 to 40% of those over 0.1 eV. From five to seven layers, that of Cu in Mo ranged from 0.30 to 0.35 eV. From five to eight, that of In in Cu fell from 0.13 to 0.09 eV, though on a denser k-mesh only from 0.11 to 0.10. Denser meshes moved four guests' bindings by at most 0.02 eV (17%), but that of S on a thinner slab of Cu(100) from 0.03 to 0.06 eV. For 40 guests on Cu and Ag that we chose for their sensitivity to the mesh, one 1.4 times as dense each way as our usual one moved the bindings by a median of 0.03 eV and by at most 0.05 eV, and those over 0.1 eV by 4 to 30%. On Al, a mesh 1.7 times as dense each way as our usual one moved them by up to 0.05 eV, which took that of Ag from 0.25 to 0.20 eV (20%). Relaxing in each method moved those of In and O on Cu, which have no spin, by under 0.01 eV (5%). In r²SCAN+rVV10 it lowered that of Mo in Cu, whose moment differs between methods, by 0.03 eV (19%). Randomly moved starts found no lower site in four cases.", "binding_to_the_step_eV": {"r²SCAN+rVV10": 0.09, "PBEsol": 0.05, "RPBE": 0.13}, "agreement": "Its sign is too close to tell in at least one method, which is within 0.05 eV of zero.", "lowest_at_the_step": {"r²SCAN+rVV10": "site 6, or site 4, within 0.05 eV", "PBEsol": "site 4, or site 5 or site 6, within 0.05 eV", "RPBE": "site 6"}, "check_of_the_k_mesh": "On the relaxations' mesh, which is about 1.5 times as coarse each way, PBEsol's binding changes by -10 meV (21%), and its energies relative to the terrace by up to 10 meV. The values' own mesh usually errs by much less.", "log10_of_the_ratio_of_the_best_step_site's_occupancy_to_the_best_terrace_site's": {"25 °C": {"r²SCAN+rVV10": 1.5, "PBEsol": 0.8, "RPBE": 2.1}, "200 °C": {"r²SCAN+rVV10": 1.0, "PBEsol": 0.5, "RPBE": 1.3}, "400 °C": {"r²SCAN+rVV10": 0.7, "PBEsol": 0.3, "RPBE": 0.9}}, "change_in_the_step's_energy_at_this_coverage_meV_per_ang": {"r²SCAN+rVV10": -9, "PBEsol": -5, "RPBE": -12}, "clean_step_energy_from_thicker_slabs_meV_per_ang": {"r²SCAN+rVV10": 151, "PBEsol": 139, "RPBE": 115}, "sites": [{"site": 1, "place": "on the terrace", "nearest_atoms": "2 Ni of the terrace at 1.67 to 1.68 Å", "above_the_terrace's_plane_ang": 0.89, "energy_relative_to_the_lowest_on_the_terrace_eV": {"r²SCAN+rVV10": 0.0, "PBEsol": 0.0, "RPBE": 0.0}, "neighbours_from_the_guest_ang": ["Ni 0.94 -0.97 -0.98", "Ni -0.62 1.21 -0.98", "Al -1.55 -1.09 -0.84", "Al 1.88 1.29 -0.83", "Al 0.17 0.09 -2.97"]}, {"site": 2, "place": "on the terrace", "nearest_atoms": "1 Ni of the terrace at 1.56 Å", "above_the_terrace's_plane_ang": 1.15, "energy_above_this_place's_lowest_in_the_relaxations_eV": {"PBEsol": 0.27}}, {"site": 3, "place": "on the terrace", "nearest_atoms": "1 Ni of the terrace at 1.49 Å", "above_the_terrace's_plane_ang": 1.41, "energy_above_this_place's_lowest_in_the_relaxations_eV": {"PBEsol": 0.4}}, {"site": 4, "place": "at the step", "nearest_atoms": "1 Ni of the edge at 1.65 Å and 1 Ni of the terrace at 1.69 Å", "beyond_the_edge_ang": -1.38, "above_the_edge_ang": 0.89, "energy_relative_to_the_lowest_on_the_terrace_eV": {"r²SCAN+rVV10": -0.04, "PBEsol": -0.05, "RPBE": -0.05}, "neighbours_from_the_guest_ang": ["Ni -0.58 1.13 -1.05", "Ni 0.97 -0.98 -0.99", "Al -1.55 -1.05 -0.84", "Al 1.86 1.34 -0.97", "Al 0.20 0.19 -3.01"]}, {"site": 5, "place": "at the step", "nearest_atoms": "1 Ni of the edge at 1.65 Å and 1 Ni of the terrace at 1.69 Å", "beyond_the_edge_ang": -1.1, "above_the_edge_ang": 0.87, "energy_relative_to_the_lowest_on_the_terrace_eV": {"r²SCAN+rVV10": -0.04, "PBEsol": -0.04, "RPBE": -0.04}}, {"site": 6, "place": "at the step", "nearest_atoms": "1 Ni of the edge at 1.62 Å and 1 Al of the edge at 1.79 Å", "beyond_the_edge_ang": 0.5, "above_the_edge_ang": 0.91, "energy_relative_to_the_lowest_on_the_terrace_eV": {"r²SCAN+rVV10": -0.09, "PBEsol": -0.03, "RPBE": -0.13}}, {"site": 7, "place": "at the step", "nearest_atoms": "1 Ni of the edge at 1.66 Å and 1 Ni of the foot at 1.69 Å", "beyond_the_edge_ang": 1.16, "above_the_edge_ang": -0.32, "energy_above_this_place's_lowest_in_the_relaxations_eV": {"PBEsol": 0.12}}, {"site": 8, "place": "at the step", "nearest_atoms": "1 Ni of the edge at 1.59 Å and 1 Al of the edge at 1.81 Å", "beyond_the_edge_ang": 0.36, "above_the_edge_ang": 0.98, "energy_above_this_place's_lowest_in_the_relaxations_eV": {"PBEsol": 0.14}}, {"site": 9, "place": "at the step", "nearest_atoms": "1 Ni of the foot at 1.67 Å and 1 Ni of the terrace at 1.67 Å", "beyond_the_edge_ang": 2.58, "above_the_edge_ang": -1.11, "energy_above_this_place's_lowest_in_the_relaxations_eV": {"PBEsol": 0.21}}], "clean_slab_in_PBEsol": {"work_function_eV": 4.71}, "bulk_lattices_ang": {"r²SCAN+rVV10": {"a": 2.857}, "PBEsol": {"a": 2.863}, "RPBE": {"a": 2.916}}, "run_times": ["r²SCAN+rVV10 fit of a bulk lattice, in VASP (2 atoms): 167 s on 16 vCPUs (AMD EPYC).", "PBEsol fit of a bulk lattice, in VASP (2 atoms): 41 s on 16 vCPUs (AMD EPYC).", "RPBE fit of a bulk lattice, in VASP (2 atoms): 41 s on 16 vCPUs (AMD EPYC).", "PBEsol relaxation of a slab, in VASP, 25 runs (46 to 93 atoms): 598 to 4,100 s each on 32 vCPUs (AMD EPYC, Intel Xeon).", "PBEsol relaxation of a slab, in VASP, which ended unfinished, 16 runs (93 atoms): 845 to 1,430 s each on 32 vCPUs (AMD EPYC, Intel Xeon).", "PBEsol single point of a slab, in VASP, 6 runs (92 to 93 atoms): 594 to 952 s each on 32 vCPUs (AMD EPYC, Intel Xeon).", "r²SCAN+rVV10 single point of a slab, in VASP, 4 runs (93 atoms): 1,393 to 1,595 s each on 32 vCPUs (AMD EPYC).", "RPBE single point of a slab, in VASP, 4 runs (93 atoms): 755 to 885 s each on 32 vCPUs (AMD EPYC, Intel Xeon)."]}